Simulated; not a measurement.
{"material": "amorphous Al₄₈Si₃₉Y₁₃ oxide", "family": "silicate, aluminate and oxynitride glasses", "design": {"Al": 48, "Mg": 0, "Sr": 0, "La": 0, "Y": 13, "Sc": 0, "Ta": 0, "Ti": 0, "nitrogen": 0}, "nominal_atomic_percent": {"Al": 17.81, "Si": 14.47, "Y": 4.82, "O": 62.89}, "method": "One small cell of this glass, which a learned potential quenched from the melt. r²SCAN in the DFT code relaxed the atoms without spin, in a cell whose volume the potential had set, and HSE06 was run on the result. A gap lies between a cell's highest filled and lowest empty levels at Γ, so tail and defect states count. The formation energy is from the elements' crystals and O₂ and N₂ molecules, with no correction. The quench is many orders of magnitude faster than any real melt's, and the glass has no hydrogen or pores, so a deposited film may be denser or lighter. This composition may crystallise or unmix when it is really melted.", "check_against_measurements": "None of these values has been checked against measurements.", "atoms_in_the_cell": {"Al": 15, "O": 51, "Si": 12, "Y": 3}, "shows_crystalline_order": false, "formation_energy_ev_per_atom": -3.108, "r2scan_gap_ev": 4.734, "hse06_gap_ev": 5.824, "relaxation": {"converged": true, "steps": 9, "energy_change_ev": -0.142, "largest_force_left_ev_per_angstrom": 0.05}, "structure_from_the_learned_potential": {"cubic_cell_side_angstrom": 10.17, "positions_angstrom": {"Al": [[5.199, 8.061, 1.176], [5.726, 8.411, 8.216], [6.442, 5.576, 6.48], [1.459, 4.581, 2.358], [0.16, 7.036, 8.601], [1.356, 8.669, 6.573], [2.374, 8.171, 3.492], [6.367, 3.765, 0.713], [3.788, 3.958, 5.963], [10.121, 6.914, 4.407], [10.019, 0.055, 8.669], [7.286, 0.508, 7.415], [9.923, 1.984, 6.236], [5.021, 5.911, 3.565], [6.767, 2.917, 6.255]], "O": [[3.442, 1.402, 8.543], [9.514, 6.179, 5.773], [8.683, 7.131, 9.603], [7.847, 2.819, 1.091], [7.822, 4.422, 6.564], [4.532, 1.843, 2.82], [0.263, 1.032, 2.221], [5.935, 6.39, 5.036], [0.124, 3.638, 6.269], [10.114, 8.758, 7.694], [8.189, 1.681, 6.441], [1.773, 7.288, 7.605], [3.498, 9.631, 3.668], [6.265, 2.674, 4.585], [5.22, 9.8, 1.603], [3.548, 7.653, 0.93], [2.959, 2.45, 6.254], [6.791, 6.73, 7.766], [5.419, 4.139, 6.669], [3.41, 5.923, 9.128], [8.716, 7.569, 3.584], [6.109, 7.668, 9.86], [6.459, 9.259, 6.853], [1.141, 6.866, 10.148], [0.362, 1.269, 4.803], [0.22, 4.051, 1.19], [1.193, 8.683, 2.255], [6.083, 7.188, 2.488], [0.812, 6.078, 3.13], [1.663, 3.132, 3.314], [0.811, 1.267, 7.624], [7.893, 8.902, 1.641], [8.308, 0.438, 8.873], [0.537, 9.894, 0.021], [9.188, 3.042, 3.296], [5.565, 2.316, 10.099], [3.701, 7.075, 3.804], [5.662, 4.228, 2.315], [6.627, 9.235, 4.061], [9.836, 5.423, 8.15], [2.604, 9.907, 6.607], [5.98, 1.774, 7.517], [4.328, 7.688, 7.365], [1.215, 8.102, 4.908], [6.723, 5.051, 9.799], [3.1, 5.417, 6.514], [2.724, 0.515, 1.397], [5.586, 10.065, 9.139], [4.201, 4.259, 4.219], [8.301, 5.308, 1.94], [2.773, 5.198, 1.406]], "Si": [[8.934, 3.84, 1.871], [3.199, 6.509, 7.646], [5.03, 1.424, 8.833], [1.195, 10.122, 1.458], [2.692, 6.399, 0.354], [9.434, 4.892, 6.704], [2.493, 1.25, 7.2], [0.397, 2.131, 3.441], [7.34, 8.25, 3.048], [3.989, 0.38, 2.402], [5.202, 3.142, 3.492], [7.206, 6.491, 9.341]], "Y": [[7.224, 0.581, 0.677], [5.004, 8.547, 5.204], [9.603, 7.062, 1.487]]}}, "structure_relaxed_by_dft": {"cubic_cell_side_angstrom": 10.17, "positions_angstrom": {"Al": [[5.209, 8.064, 1.178], [5.678, 8.463, 8.22], [6.447, 5.578, 6.47], [1.495, 4.554, 2.389], [0.167, 7.041, 8.606], [1.357, 8.692, 6.58], [2.385, 8.148, 3.489], [6.401, 3.808, 0.743], [3.77, 3.984, 5.977], [10.14, 6.938, 4.41], [10.033, 0.081, 8.675], [7.297, 0.53, 7.404], [9.932, 2.022, 6.216], [5.03, 5.888, 3.547], [6.768, 2.939, 6.259]], "O": [[3.434, 1.48, 8.554], [9.458, 6.232, 5.765], [8.676, 7.092, 9.621], [7.839, 2.772, 1.12], [7.824, 4.429, 6.573], [4.55, 1.821, 2.855], [0.275, 0.982, 2.224], [5.95, 6.381, 5.016], [0.113, 3.681, 6.186], [10.103, 8.785, 7.69], [8.2, 1.696, 6.427], [1.768, 7.31, 7.612], [3.534, 9.6, 3.683], [6.291, 2.703, 4.575], [5.224, 9.795, 1.625], [3.58, 7.614, 0.899], [2.935, 2.476, 6.254], [6.783, 6.751, 7.741], [5.407, 4.149, 6.667], [3.405, 5.898, 9.096], [8.761, 7.52, 3.473], [6.102, 7.706, 9.834], [6.44, 9.288, 6.867], [1.147, 6.828, 10.144], [0.408, 1.244, 4.83], [0.118, 4.264, 1.279], [1.234, 8.646, 2.232], [6.089, 7.195, 2.488], [0.854, 6.045, 3.185], [1.673, 3.061, 3.253], [0.783, 1.321, 7.625], [7.848, 8.926, 1.605], [8.31, 0.438, 8.873], [0.628, 9.925, 10.151], [9.221, 2.977, 3.324], [5.577, 2.359, 10.099], [3.719, 7.054, 3.799], [5.598, 4.226, 2.318], [6.721, 9.21, 4.079], [9.862, 5.429, 8.128], [2.582, 9.947, 6.664], [5.986, 1.791, 7.526], [4.32, 7.697, 7.347], [1.233, 8.124, 4.915], [6.708, 5.084, 9.794], [3.077, 5.458, 6.473], [2.737, 0.515, 1.426], [5.543, 10.108, 9.155], [4.192, 4.254, 4.236], [8.089, 5.179, 2.031], [2.77, 5.177, 1.393]], "Si": [[8.878, 3.791, 1.954], [3.19, 6.525, 7.626], [5.022, 1.474, 8.845], [1.22, 10.08, 1.457], [2.701, 6.373, 0.329], [9.436, 4.926, 6.681], [2.471, 1.294, 7.225], [0.422, 2.063, 3.448], [7.383, 8.249, 3.012], [3.994, 0.369, 2.424], [5.185, 3.145, 3.511], [7.187, 6.516, 9.308]], "Y": [[7.195, 0.581, 0.67], [5.064, 8.509, 5.162], [9.592, 6.718, 1.484]]}}, "run_times": ["a learned potential's quench at 7 K/ps in LAMMPS, 4 melts to a run, 4 runs (399 to 401 atoms): 3,951 to 4,073 s each on 4 vCPUs (AMD EPYC).", "a learned potential's quench of 6 small cells in LAMMPS (81 atoms): 177 s on 4 vCPUs (AMD EPYC).", "r²SCAN relaxation, 6 runs (78 to 81 atoms): 36 to 70 s each on 16 vCPUs (Intel Xeon).", "r²SCAN single point, 6 runs (78 to 81 atoms): 6 to 13 s each on 16 vCPUs (Intel Xeon).", "HSE06 single point, 6 runs (78 to 81 atoms): 20 to 44 s each on 16 vCPUs (Intel Xeon)."]}